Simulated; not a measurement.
{"film": "amorphous Ga₂O₃", "defect": "an oxygen vacancy", "series": "Oxygen vacancies in amorphous Ga₂O₃, from site to site", "method": "Plane-wave PAW DFT in our DFT code, at the one k-point (¼, ¼, ¼) and at the film's own fixed lattice. r²SCAN found the structures, with the middle of a smooth cutoff at 330 eV in the searches and then at 540 eV. HSE06, DD-PBE0 and HISS are single points at those structures, at 510 eV. DD-PBE0 has 1/ε∞ = 0.307 of exact exchange, by the film's calculated ε∞, and HISS is a double range-separated hybrid. An even number of electrons was relaxed without spin, and then tested for a lower magnetic state in r²SCAN, but in the hybrids only at saddles with a narrow gap. \"HSE06, relaxed\" is no single point, but has each structure converged again in HSE06. At each charge DFT relaxed starting structures about the site, and for a full shell that stayed there a learned potential proposed more. The lowest form at the site was taken, which needn't be the lowest in the cell. Where hops were searched, it then settled, step by step, into any lower minimum that it reaches with its electrons kept, either over less than 0.2 eV or, if that minimum is no hop away, by a way no higher than its lowest hop. Values are for the settled form unless they say otherwise. A vacancy lies at that O site of the perfect film which is left over when all O are matched to those by the least movement, so it can move while trapped electrons stay on some of the same metals. An ionised one often settles at another site, and its main level then includes that move. Annealing, which wasn't done, would let an ionised one find lower sites and the glass close up further about it, and so raise its levels. A hop moves an O or H by over 1.5 Å to another site, or changes what an H is bonded to. It keeps any trapped electrons at every minimum and saddle on its way, and in r²SCAN has a barrier back of at least 0.15 eV. Its barrier is r²SCAN's highest saddle over the start, with no zero-point energy or correction for images. Where it has several, those within 0.1 eV of that one were tested too, and some lower ones, as where its prefactor is large. Its rate adds the waiting time over any of them that lengthens the wait by a quarter or more in some method. An untested one may still be the slowest. A rate is along that one way, and counts no time in any minimum but the start. A hop's end may fall further. A single hop may be undone, so these aren't the activation energies of diffusion. Climbing-image nudged elastic bands (NEBs) ran towards the likeliest neighbouring minima. A saddle was sought at each hump, and any that converged was relaxed down both sides, until saddles, or NEBs with no hump, joined the two ends, or a few rounds had run. The lowest hops found are given, with each sort of end in turn. Rates are from harmonic transition-state theory with quantum modes and no thermal expansion, times Skodje and Truhlar's tunnelling factor for a parabolic barrier. A prefactor is one saddle's rate divided by exp(−barrier/kT), so it includes the zero-point energy, which the barrier leaves out. Every method's rate has r²SCAN's prefactor, in which any other mode within 15 cm⁻¹ of zero counts as 15. The modes are the whole cell's, at the lower cutoff. Structures and charges are r²SCAN's. In, Ga and Zn count as bonded to O within 2.65, 2.35 and 2.5 Å, and to H within 2.45, 2.2 and 2.25. A bond to O is broken or made if it passes that by 0.15 Å on both sides. Coordinates are in Å from the O, the vacant site, the H or the middle of two H.", "film's_making": "The film is modelled by 8 cubic, periodic and stoichiometric cells of 180 atoms, with no surface and no hydrogen of their own. A learned potential cooled each from a melt, at 10 K/ps from 1,900 to 700 K, at no pressure. r²SCAN relaxed the cells to zero pressure, though a cube keeps a shear stress of about 1 GPa, and aged them: it put a vacancy (neutral, and +2) or a proton at each O, or a hydride beside each metal atom, relaxed, undid that and relaxed again, and kept any form that was over 0.04 eV lower with no O–O or metal–metal bond. A wider search can still find lower ones. A sputtered or ALD film isn't made so, and its structure may differ.", "known_errors": "At 34 sites r²SCAN's search was repeated with twice the effort and another seed. Of their 50 lowest barriers, 37 stayed within 0.05 eV. The rest moved by a median of 24%, and three several-fold, mostly as the defect began in another form. At the full cutoff and with opposite finite differences, 12 hops' r²SCAN prefactors moved by 0.08 of a decade (root mean square; 20%), but the harmonic approximation itself wasn't tested. Converged again in cells eight times as large, in r²SCAN at the lower cutoff, 61 barriers moved by 0.10 eV (root mean square; 12% of their mean), and most where the defect rearranges the film widely. Nine more had saddles whose filled level lay over r²SCAN's conduction edge or within 0.3 eV of it, and at least four of those ionised. Even with their electrons kept at the defect, the nine fell by 25% on average (17% in HSE06 at those structures), and two by over 75%. At the same structures, 31 r²SCAN barriers differed in VASP by 0.05 eV (root mean square; 6%). Against the RPA at the same structures, 36 barriers of defects with H were on average 12% lower in r²SCAN, and 7 to 8% in HSE06 and DD-PBE0, while HISS's scattered by 12%. For 24 of bare vacancies, the root mean square difference was 5% in HSE06 and DD-PBE0, 10% in r²SCAN and 14% in HISS. ", "lab_check": "We found no measured barrier or rate that is known to be this defect's, so these values are unchecked. Models of films' anneals and transistors' drift that were built on like calculations have missed their tests against measurements.", "cell": {"atoms": "Ga72 O108", "side_Å": 12.74, "film's_density_g/cm³": 5.26}, "site": "cell 3, site 104 (Ga3), an O that was chosen at random, apart from its cell's others", "charges": [{"charge": "+2", "start": {"vacant_O_site_in_the_perfect_film": {"its_metals_(and_how_many_O_each_has)": "Ga at 1.81 Å (5 O), Ga at 1.87 Å (5 O), Ga at 1.92 Å (5 O)", "Bader_charge_e": -1.32, "electron's_potential_energy_over_the_mean_at_O_eV": -0.03}}, "search": "16 relaxations at neighbouring places, 29 NEBs and 32 saddles", "hops": [{"hop": "the vacancy moves", "saddles_on_the_way": 1, "film's_change": {"furthest_move": "O by 1.61 Å", "move_over_0.5_Å": "4 O and 1 Ga", "bonds_broken": "3 Ga–O", "bonds_made": "3 Ga–O"}, "saddle": {"its_unstable_mode_moves_most": "O", "moving_O's_metals": "Ga at 1.79 Å (5 O), Ga at 1.88 Å (5 O)", "atoms_within_3.5_Å_of_the_moving_O_xyz": "O 0.00 0.00 0.00; Ga 0.24 0.51 1.70; Ga 0.43 -1.56 -0.96; O -1.19 -1.04 -1.88; Ga 1.46 1.80 -0.89; O 1.73 1.71 0.98; Ga -2.48 -0.57 -0.67; O 1.05 0.71 -2.33; O -0.96 -1.01 2.35; O 2.06 -2.15 -0.20; O 1.66 -0.44 2.59; O -0.93 1.85 2.36; Ga 2.67 -1.36 1.32; Ga -0.59 0.17 -3.22; O -3.23 0.20 0.85; O 0.27 3.32 -0.90; O -0.32 -3.36 -0.91", "imaginary_wavenumber_cm⁻¹": 127}, "end": {"metals_about_the_emptied_site": "Ga3"}, "end_over_the_start_eV": {"r²SCAN": -0.86, "HSE06": -0.92, "DD-PBE0": -0.95, "HISS": -0.98, "HSE06, relaxed": -0.92}, "barrier_eV": {"r²SCAN": 0.25, "HSE06": 0.23, "DD-PBE0": 0.22, "HISS": 0.2, "HSE06, relaxed": 0.23}, "barrier's_range_across_methods": {"eV": 0.04, "percent_of_their_mean": 18}, "zero-point_change_eV": 0.0, "rates": {"100 °C": {"prefactor_THz": 7.5, "log10_of_the_rate_per_second": {"r²SCAN": 9.6, "HSE06": 9.7, "DD-PBE0": 9.9, "HISS": 10.1, "HSE06, relaxed": 9.7}, "range_in_decades": 0.6}, "250 °C": {"prefactor_THz": 8.1, "log10_of_the_rate_per_second": {"r²SCAN": 10.5, "HSE06": 10.7, "DD-PBE0": 10.8, "HISS": 10.9, "HSE06, relaxed": 10.7}, "range_in_decades": 0.4}, "400 °C": {"prefactor_THz": 8.3, "log10_of_the_rate_per_second": {"r²SCAN": 11.1, "HSE06": 11.2, "DD-PBE0": 11.2, "HISS": 11.4, "HSE06, relaxed": 11.2}, "range_in_decades": 0.3}}}, {"hop": "the vacancy moves", "saddles_on_the_way": 4, "at_the_highest": "a rearrangement on the way", "film's_change": {"furthest_move": "O by 1.72 Å", "move_over_0.5_Å": "8 O and 3 Ga", "bonds_broken": "7 Ga–O", "bonds_made": "5 Ga–O"}, "saddle": {"its_unstable_mode_moves_most": "O", "moving_O's_metals": "Ga at 1.80 Å (4 O), Ga at 1.90 Å (5 O)", "atoms_within_3.5_Å_of_the_moving_O_xyz": "O 0.00 0.00 0.00; Ga 0.74 0.12 1.63; Ga -1.57 -1.00 -0.37; O -0.40 -1.69 -1.80; Ga 1.29 -2.03 -1.13; O 1.85 -0.16 -1.93; Ga 2.27 1.30 -0.82; O -0.09 -1.50 2.35; O 2.42 0.97 1.06; O -2.57 -0.53 1.17; O -0.20 1.47 2.50; O -1.95 2.14 -0.42; Ga -1.41 2.37 1.38; Ga -0.56 2.56 -1.63; O 1.09 2.80 -0.85; Ga 0.12 -0.41 -3.10; O -0.33 1.42 -3.08; O -1.80 -2.91 0.02", "imaginary_wavenumber_cm⁻¹": 91}, "end": {"metals_about_the_emptied_site": "Ga3"}, "end_over_the_start_eV": {"r²SCAN": -0.53, "HSE06": -0.49, "DD-PBE0": -0.47, "HISS": -0.39, "HSE06, relaxed": -0.52}, "barrier_eV": {"r²SCAN": 0.32, "HSE06": 0.39, "DD-PBE0": 0.42, "HISS": 0.47, "HSE06, relaxed": 0.39}, "barrier's_range_across_methods": {"eV": 0.16, "percent_of_their_mean": 40}, "zero-point_change_eV": -0.04, "other_saddles_that_slow_it": [{"over_r²SCAN's_highest_eV": {"r²SCAN": -0.01, "HSE06": -0.03, "DD-PBE0": -0.05, "HISS": -0.09}, "imaginary_wavenumber_cm⁻¹": 98, "zero-point_change_eV": -0.03, "prefactor_THz": {"100 °C": 28.0, "250 °C": 27.0, "400 °C": 27.0}}, {"over_r²SCAN's_highest_eV": {"r²SCAN": -0.07, "HSE06": -0.1, "DD-PBE0": -0.1, "HISS": -0.1}, "imaginary_wavenumber_cm⁻¹": 102, "zero-point_change_eV": -0.03, "prefactor_THz": {"100 °C": 10.0, "250 °C": 9.1, "400 °C": 8.8}}], "rates": {"100 °C": {"prefactor_THz": 11.0, "log10_of_the_rate_per_second": {"r²SCAN": 8.6, "HSE06": 7.7, "DD-PBE0": 7.3, "HISS": 6.6, "HSE06, relaxed": 7.6}, "range_in_decades": 2.0}, "250 °C": {"prefactor_THz": 10.0, "log10_of_the_rate_per_second": {"r²SCAN": 9.8, "HSE06": 9.1, "DD-PBE0": 8.9, "HISS": 8.4, "HSE06, relaxed": 9.1}, "range_in_decades": 1.4}, "400 °C": {"prefactor_THz": 9.6, "log10_of_the_rate_per_second": {"r²SCAN": 10.4, "HSE06": 9.9, "DD-PBE0": 9.7, "HISS": 9.3, "HSE06, relaxed": 9.9}, "range_in_decades": 1.1}}, "notes": ["Its rates count the other saddles given too, while the barrier and the prefactor beside them are those of r²SCAN's highest alone. A height over it is from single points at both saddles, as the search left them, with spin tested only at a narrow gap. Relaxed HSE06 takes HSE06's."]}, {"hop": "the vacancy moves", "saddles_on_the_way": 4, "at_the_highest": "a rearrangement on the way", "film's_change": {"furthest_move": "O by 2.29 Å", "move_over_0.5_Å": "6 O and 4 Ga", "bonds_broken": "9 Ga–O", "bonds_made": "9 Ga–O"}, "saddle": {"its_unstable_mode_moves_most": "Ga", "moving_O's_metals": "Ga at 1.87 Å (4 O), Ga at 1.87 Å (4 O)", "atoms_within_3.5_Å_of_the_moving_O_xyz": "O 0.00 0.00 0.00; Ga -0.07 0.55 -1.79; Ga -1.65 -0.63 0.63; Ga 1.63 1.84 0.73; O 0.08 -2.05 1.84; O 1.83 0.52 -2.21; O -2.82 -0.27 -0.76; Ga 1.16 -2.66 0.46; O 0.47 2.94 -0.15; O 2.96 0.72 0.27; O -1.32 2.01 -1.90; O -0.49 -0.77 -2.99; O -2.59 0.59 1.68; O -0.10 0.94 3.03; O 2.66 -1.83 -0.12; Ga 0.68 -0.73 3.09; Ga 2.80 -1.02 -1.78", "imaginary_wavenumber_cm⁻¹": 124}, "end": {"metals_about_the_emptied_site": "Ga3"}, "end_over_the_start_eV": {"r²SCAN": 0.3, "HSE06": 0.28, "DD-PBE0": 0.25, "HISS": 0.29, "HSE06, relaxed": 0.28}, "barrier_eV": {"r²SCAN": 0.58, "HSE06": 0.6, "DD-PBE0": 0.59, "HISS": 0.6, "HSE06, relaxed": 0.6}, "barrier's_range_across_methods": {"eV": 0.02, "percent_of_their_mean": 3}, "zero-point_change_eV": 0.02, "other_saddles_that_slow_it": [{"over_r²SCAN's_highest_eV": {"r²SCAN": -0.05, "HSE06": -0.08, "DD-PBE0": -0.09, "HISS": -0.05}, "imaginary_wavenumber_cm⁻¹": 88, "zero-point_change_eV": 0.02, "prefactor_THz": {"100 °C": 0.51, "250 °C": 0.53, "400 °C": 0.53}}], "rates": {"100 °C": {"prefactor_THz": 4.5, "log10_of_the_rate_per_second": {"r²SCAN": 4.4, "HSE06": 4.3, "DD-PBE0": 4.5, "HISS": 4.1, "HSE06, relaxed": 4.3}, "range_in_decades": 0.4}, "250 °C": {"prefactor_THz": 5.3, "log10_of_the_rate_per_second": {"r²SCAN": 6.5, "HSE06": 6.5, "DD-PBE0": 6.7, "HISS": 6.3, "HSE06, relaxed": 6.5}, "range_in_decades": 0.4}, "400 °C": {"prefactor_THz": 5.6, "log10_of_the_rate_per_second": {"r²SCAN": 7.7, "HSE06": 7.7, "DD-PBE0": 7.8, "HISS": 7.5, "HSE06, relaxed": 7.7}, "range_in_decades": 0.3}}, "notes": ["Its rates count the other saddle given too, while the barrier and the prefactor beside them are those of r²SCAN's highest alone. A height over it is from single points at both saddles, as the search left them, with spin tested only at a narrow gap. Relaxed HSE06 takes HSE06's."]}]}, {"charge": "0", "start": {"vacant_O_site_in_the_perfect_film": {"its_metals_(and_how_many_O_each_has)": "Ga at 1.81 Å (5 O), Ga at 1.87 Å (5 O), Ga at 1.92 Å (5 O)", "Bader_charge_e": -1.32, "electron's_potential_energy_over_the_mean_at_O_eV": -0.03}, "trapped_electrons": {"of_the_highest_filled_level": "Ga with 4 O has 23% (and gains 0.75 e), Ga with 4 O has 15% (and gains 0.46 e)", "closest_of_those_metals": "Ga–Ga at 2.54 Å, against 2.93 in the perfect film"}}, "search": "17 relaxations at neighbouring places, 16 NEBs and 18 saddles", "ionising": "It can give electrons to the conduction band. In r²SCAN the lowest such way found has its top 1.26 eV over the start. That is only an upper bound, and has no rate, since the band lies well over its true edge at this k-point.", "hops": [{"hop": "the vacancy moves", "saddles_on_the_way": 1, "film's_change": {"furthest_move": "O by 2.54 Å", "move_over_0.5_Å": "2 O", "bonds_broken": "3 Ga–O", "bonds_made": "3 Ga–O"}, "saddle": {"its_unstable_mode_moves_most": "O", "moving_O's_metals": "Ga at 1.84 Å (5 O), Ga at 1.96 Å (4 O), Ga at 1.98 Å (5 O)", "atoms_within_3.5_Å_of_the_moving_O_xyz": "O 0.00 0.00 0.00; Ga -0.01 0.37 1.81; Ga 0.20 -1.84 -0.66; Ga 1.13 1.45 -0.72; O 1.42 1.59 1.22; O -1.45 -1.28 -1.58; O 0.80 0.53 -2.40; O -1.22 -1.24 2.24; Ga -2.88 -0.93 -0.49; Ga 2.17 -1.85 1.23; O -0.02 3.04 -0.77; Ga -0.85 -0.17 -3.02; O 1.19 -0.57 2.95; O -1.22 1.66 2.50; O 1.22 -2.09 -2.33", "imaginary_wavenumber_cm⁻¹": 111}, "end": {"trapped_electrons": {"of_the_highest_filled_level": "Ga with 3 O has 23% (and gains 0.68 e), Ga with 5 O has 13% (and gains 0.35 e)", "closest_of_those_metals": "Ga–Ga at 2.44 Å, against 2.89 in the perfect film"}, "metals_about_the_emptied_site": "Ga3"}, "end_over_the_start_eV": {"r²SCAN": 0.54, "HSE06": 0.54, "DD-PBE0": 0.57, "HISS": 0.59, "HSE06, relaxed": 0.53}, "barrier_eV": {"r²SCAN": 1.13, "HSE06": 1.14, "DD-PBE0": 1.17, "HISS": 1.22, "HSE06, relaxed": 1.13}, "barrier's_range_across_methods": {"eV": 0.09, "percent_of_their_mean": 8}, "zero-point_change_eV": 0.01, "rates": {"100 °C": {"prefactor_THz": 1.3, "log10_of_the_rate_per_second": {"r²SCAN": -3.1, "HSE06": -3.2, "DD-PBE0": -3.7, "HISS": -4.4, "HSE06, relaxed": -3.2}, "range_in_decades": 1.3}, "250 °C": {"prefactor_THz": 1.4, "log10_of_the_rate_per_second": {"r²SCAN": 1.3, "HSE06": 1.2, "DD-PBE0": 0.9, "HISS": 0.4, "HSE06, relaxed": 1.2}, "range_in_decades": 0.9}, "400 °C": {"prefactor_THz": 1.4, "log10_of_the_rate_per_second": {"r²SCAN": 3.7, "HSE06": 3.6, "DD-PBE0": 3.4, "HISS": 3.0, "HSE06, relaxed": 3.7}, "range_in_decades": 0.7}}}]}], "note_on_the_runs": "A run of rough relaxations has up to four, with the time of all and the steps of the longest.", "run_times": ["rough r²SCAN relaxations of a search, in our DFT code, 9 runs (179 atoms): 50 to 409 s each on 8 vCPUs (AMD EPYC).", "rough r²SCAN bands, with their saddles and descents, in our DFT code, 45 runs (179 atoms): 177 to 1,972 s each on 8 vCPUs (AMD EPYC, Intel Xeon).", "r²SCAN saddle search and single point, in our DFT code, 5 runs (179 atoms): 262 to 362 s each on 8 vCPUs (AMD EPYC).", "single points in HSE06, DD-PBE0, HISS, with the search for lower states, in our DFT code, 7 runs (179 atoms): 34 to 66 s each on one H200.", "HSE06 saddle search and single point, in our DFT code, 3 runs (179 atoms): 27 to 31 s each on one H200.", "r²SCAN relaxation and single point, in our DFT code, 4 runs (179 atoms): 219 to 289 s each on 8 vCPUs (AMD EPYC).", "HSE06 relaxation and single point, in our DFT code, 4 runs (179 atoms): 23 to 46 s each on one H200.", "the whole cell's rough r²SCAN force constants, by finite differences, in our DFT code, 5 runs (179 atoms): 165 to 191 s each on one H200.", "single points in HSE06, DD-PBE0, HISS, with the search for lower states, in our DFT code (179 atoms): 38 s on one H100.", "HSE06 saddle search and single point, in our DFT code (179 atoms): 32 s on one H100.", "the whole cell's rough r²SCAN force constants, by finite differences, in our DFT code, 5 runs (179 atoms): 179 to 195 s each on one H100.", "single points in r²SCAN, HSE06, DD-PBE0, HISS, with the search for lower states, in our DFT code, 6 runs (179 atoms): 41 to 60 s each on one H100."]}